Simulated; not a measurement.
{"material": "amorphous Ge₂₃Sb₁₈Te₅₉", "family": "chalcogenide glasses", "design": {"Ge": 23, "As": 0, "Sb": 18, "Si": 0, "Ga": 0, "chalcogens": {"Te": 100}}, "nominal_atomic_percent": {"Ge": 23, "Sb": 18, "Te": 59.0}, "method": "One small cell of this glass, which a learned potential quenched from the melt. r²SCAN-D3 in the DFT code relaxed the atoms without spin, in a cell whose volume the potential had set, and HSE06 was run on the result. A gap lies between a cell's highest filled and lowest empty levels at Γ. The gap without tail states leaves about four orbitals per hundred atoms out of each band. The formation energy is from the elements' crystals, with no correction. The quench is many orders of magnitude faster than any real melt's, and the glass has no hydrogen or pores, so a deposited film may be denser or lighter. This composition may crystallise or unmix when it is really melted. In tests r²SCAN-D3 lowered the potential's resting cells by 20 to 75 meV/atom, so the potential's structures are approximate.", "check_against_measurements": "None of these values has been checked against measurements.", "atoms_in_the_cell": {"Ge": 18, "Sb": 14, "Te": 46}, "shows_crystalline_order": false, "formation_energy_ev_per_atom": 0.01, "r2scan_gap_ev": 0.508, "r2scan_gap_without_tail_states_ev": 0.912, "hse06_gap_ev": 0.77, "hse06_gap_without_tail_states_ev": 1.198, "relaxation": {"converged": true, "steps": 26, "energy_change_ev": -2.931, "largest_force_left_ev_per_angstrom": 0.052}, "structure_from_the_learned_potential": {"cubic_cell_side_angstrom": 13.676, "positions_angstrom": {"Ge": [[13.14, 7.723, 4.53], [8.233, 2.67, 4.438], [0.434, 12.412, 1.246], [4.619, 2.56, 5.305], [10.842, 6.642, 7.368], [11.496, 13.617, 13.143], [5.805, 5.27, 7.365], [12.452, 1.803, 1.047], [10.475, 4.256, 6.56], [10.536, 7.816, 4.605], [9.816, 10.827, 2.459], [11.788, 6.663, 9.772], [6.303, 10.31, 10.077], [7.913, 0.446, 11.314], [1.888, 0.273, 5.525], [1.526, 5.452, 13.128], [10.945, 3.455, 11.647], [1.805, 9.012, 1.858]], "Sb": [[7.4, 13.133, 0.162], [3.096, 5.76, 3.647], [4.343, 13.314, 8.622], [3.268, 11.218, 12.307], [10.172, 0.521, 7.271], [12.735, 9.698, 7.629], [11.951, 9.774, 11.747], [5.337, 7.143, 0.351], [5.942, 0.453, 4.232], [12.227, 1.743, 3.849], [7.655, 10.979, 5.751], [1.563, 1.716, 11.56], [3.953, 8.945, 6.034], [8.039, 8.311, 9.416]], "Te": [[0.43, 6.343, 2.507], [1.502, 0.577, 8.165], [2.376, 8.13, 12.978], [3.779, 4.754, 0.923], [9.762, 11.487, 13.31], [12.908, 9.972, 1.421], [4.534, 8.183, 3.064], [13.348, 6.126, 6.596], [3.048, 11.643, 1.51], [8.672, 4.633, 11.145], [1.214, 9.707, 5.109], [12.945, 12.36, 8.45], [0.083, 12.449, 12.089], [6.625, 2.682, 11.019], [3.423, 7.332, 9.924], [8.315, 2.799, 7.219], [10.352, 7.332, 11.874], [4.876, 0.833, 1.625], [6.005, 6.409, 10.531], [10.558, 0.928, 10.794], [5.989, 4.747, 4.634], [10.307, 4.429, 3.92], [4.003, 12.368, 5.323], [4.47, 2.801, 7.887], [6.616, 3.265, 1.331], [3.248, 6.313, 6.881], [0.236, 8.362, 9.99], [10.451, 10.428, 9.314], [10.474, 10.429, 5.343], [11.691, 4.198, 0.354], [9.83, 0.267, 4.37], [10.078, 8.137, 1.932], [12.872, 4.316, 10.145], [7.836, 6.01, 1.377], [6.013, 10.336, 12.71], [3.812, 10.371, 9.048], [2.158, 2.626, 4.408], [8.965, 1.707, 0.936], [12.323, 2.356, 6.988], [7.106, 8.307, 6.685], [7.133, 10.667, 2.992], [4.157, 0.313, 11.524], [1.415, 1.905, 0.734], [2.892, 4.284, 11.026], [13.531, 12.868, 4.275], [7.357, 12.592, 9.163]]}}, "structure_relaxed_by_dft": {"cubic_cell_side_angstrom": 13.676, "positions_angstrom": {"Ge": [[13.056, 7.384, 4.591], [8.274, 2.861, 4.402], [0.34, 12.309, 1.147], [4.786, 2.962, 5.35], [11.006, 6.616, 7.634], [11.427, 13.433, 13.034], [6.174, 5.389, 7.301], [12.279, 1.497, 1.193], [10.364, 4.221, 6.839], [10.367, 7.731, 4.569], [10.11, 10.659, 2.078], [11.9, 6.622, 10.094], [6.22, 10.542, 9.779], [7.883, 0.508, 11.592], [2.005, 0.639, 5.809], [1.364, 4.985, 13.113], [10.923, 3.533, 11.609], [1.881, 8.914, 2.071]], "Sb": [[6.75, 12.953, 0.885], [3.175, 5.827, 3.588], [4.337, 0.046, 8.846], [3.152, 11.027, 12.199], [10.611, 0.168, 7.335], [12.05, 9.594, 7.623], [11.97, 9.711, 12.257], [5.369, 6.811, 13.544], [6.235, 0.821, 4.594], [12.513, 1.873, 3.987], [8.207, 11.213, 5.499], [1.555, 1.564, 11.651], [4.037, 9.174, 5.652], [7.804, 8.454, 8.907]], "Te": [[0.488, 6.062, 2.57], [1.562, 0.99, 8.41], [2.307, 7.692, 12.861], [3.86, 4.605, 1.04], [9.626, 11.352, 13.039], [12.826, 9.788, 1.362], [4.57, 8.236, 2.895], [13.413, 5.881, 6.759], [2.912, 11.439, 1.396], [8.966, 4.519, 10.177], [1.098, 9.483, 4.848], [12.928, 12.281, 7.97], [0.007, 12.373, 12.004], [6.855, 2.924, 10.958], [3.16, 7.489, 10.097], [8.146, 2.785, 7.138], [10.587, 7.234, 12.337], [4.691, 0.722, 2.234], [5.742, 6.43, 10.675], [10.513, 0.984, 10.864], [6.22, 4.997, 4.519], [10.402, 4.492, 4.167], [4.263, 12.892, 5.875], [4.362, 3.404, 7.847], [6.51, 3.078, 1.115], [3.616, 6.732, 6.958], [0.059, 8.546, 9.957], [9.802, 10.493, 9.07], [10.887, 10.46, 4.93], [11.046, 3.771, 0.553], [10.131, 0.375, 4.442], [9.659, 8.004, 2.013], [13.262, 4.292, 10.627], [7.818, 5.477, 0.491], [5.889, 10.233, 12.385], [3.712, 10.868, 8.948], [2.316, 2.764, 4.342], [8.792, 1.218, 1.064], [12.307, 2.452, 7.288], [7.257, 8.596, 6.038], [7.177, 10.867, 2.798], [4.047, 0.204, 11.969], [1.212, 1.891, 0.796], [3.014, 4.001, 11.179], [0.292, 13.059, 4.312], [7.299, 12.843, 9.095]]}}, "run_times": ["a learned potential's quench at 0.5 K/ps in LAMMPS, 4 melts to a run, 4 runs (400 atoms): 5,570 to 6,731 s each on 4 vCPUs (AMD EPYC).", "a learned potential's quench of 6 small cells in LAMMPS (78 atoms): 208 s on 4 vCPUs (AMD EPYC).", "r²SCAN-D3 relaxation, 6 runs (78 to 79 atoms): 244 to 568 s each on 16 vCPUs (AMD EPYC, Intel Xeon).", "r²SCAN-D3 single point, 6 runs (78 to 79 atoms): 9 to 31 s each on 16 vCPUs (AMD EPYC, Intel Xeon).", "HSE06 single point, 6 runs (78 to 79 atoms): 25 to 118 s each on 16 vCPUs (AMD EPYC, Intel Xeon)."]}